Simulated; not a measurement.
{"series": "Thermal ALD from Rh(CH2CHCHCH2)Cp and CH3OH", "what_changes": "the film or its face", "about": "These values are gathered from the members' own records, and the series may have further members that aren't given here. A pair of members is compared in the methods that have both. The methods disagree on it if two put it in opposite orders, each by more than any stated margin, and it's otherwise too close to tell if one is within that margin. Signs are counted likewise. A percentage is null where the mean size is within the margin. Agreement between methods doesn't show that they're right.", "quantities": [{"quantity": "the lowest temperature at which one dose of the precursor by itself leaves a C atom a nm² in broken ligands, in K", "methods_and_checks": ["Our own mean-field simulations of thermal ALD on one face of the film, every 25 °C from 50 to 650 °C, with rate constants from plane-wave DFT: rev-vdW-DF2's structures and vibrations, and each functional's single points. Doses are 10 Pa of the precursor for 2 s and 100 Pa of each co-reactant for 10 s. optB88-vdW is close kin to rev-vdW-DF2, and RPBE has no dispersion, which can give a molecule a false barrier to landing. The model has only the film's own surface and buries free carbon only where a quantity says so, so it can miss the decomposition that ends a real window. It assumes that by-products never return, so that an uphill cycle can run, that a dose of Si or B limits itself, and that just one layer of a compound film can react in a cycle, and mixes freely. It also assumes that H and a co-reactant's own species don't crowd the precursor's, though in DFT's layers they do. Many windows rest on that, so a note gives rev-vdW-DF2's value with shared crowding where it differs. Each cycle has its own list of steps, whose choice can change a carbon-bearing precursor's growth hundreds of times, and decide whether there is any. A full layer can jam, since a step's products need their whole size in it, which can give a false lack of growth. Growth can be very sensitive to those sizes: making one residue 7% smaller cut one cycle's a hundredfold, and giving fragments that differ only in H their own sizes, in place of one, moved some onsets by over 200 K, in several functionals alike. Growth counts as the film's where it's near its composition, the precursor doesn't go on depositing with its residues, and no one foreign solid stays favoured, with over one atom a nm² of its foreign elements on the face, through all the doses (in unlimited growth, the precursor's) of the last cycle, or of most of the last ones where they swing. One usually is after some dose, so a real film may be impure. Growth doesn't count as self-limited where a longer dose of the precursor, or of a co-reactant with Al or Zn, was found to raise the deposit steeply, to several layers. All four functionals put every checked deposition from a halide, a carbonyl or RuO4 too far uphill, by about half of its enthalpy's mean size, so a lack of growth, or etching, may be false even where they agree. This model missed our pass mark against published processes (70% of each outcome right, and temperatures within 50 K, better than guessing their median and 75% in order). So did an earlier version, whose cases guided its changes. It ran at its own doses, on flat faces, and is fitted to no case, but wasn't built blind to any. Growth counted, self-limited or not, at any temperature that the paper tried, unless one foreign solid stayed favoured. The figures are rev-vdW-DF2's. Its new cases are too few for a pass. Of 6 processes that grew the metal, it grew it in 3, but all of those are just old cases with one more dose. In 6 that grew an oxide or a nitride, it grew no metal, but nothing else either. For 7 precursors, its temperatures of decomposition were a mean 219 K from the published ones (42% of the absolute temperature; +162 K with its sign), or 120 K (23%; +40 K) if their carbon can become graphite, against 85 K for guessing their median. Many of the published ones are only upper bounds, and one is disputed. On the old cases, which are no test of the changes, it grew the metal in 19 of the 24 that did (RPBE in 4, and rev-vdW-DF2 in 2 if every adsorbate crowds every other), and wrongly in 3 of the 11 that didn't. It was off by 78 K (16%; +58 K) in 18 lowest reported temperatures of growth, against 47 K for guessing, and by 267 K (50%; +255 K) in 8 of decomposition, or 126 K (24%; +37 K) with graphite, against 86 K. Temperatures outside 50 to 650 °C count as those ends, and without graphite 9 of the 15 precursors didn't decompose below 650 °C. Most of the processes that grew the metal burn the ligands of Ru, Rh or Ir, and none confirms the model's growth from a chloride, or of a silicide or an aluminide. The model also missed our pass mark on published processes for Co, Cu, Ni, Pt, W and four nitrides, with no silicide or aluminide among them. They were listed beforehand, but the model was then changed after runs on closely related cycles, and a few weren't calculated. In rev-vdW-DF2 it grew the metal in 13 of 15 that did (7 if every adsorbate crowds every other, and 4 in RPBE), though two of those were only a Cu precursor's own decomposition. The count stayed at 13 until more of nitrogen's steps were added, which made it 14, but that came after these results had been seen, so the gain is no test. It grew the metal in just 2 of 12 more that had been set aside as poorer tests. It grew a conducting nitride in 2 of 10 that did, and only from 450 °C. Of 28 that gave an oxide, another nitride or nothing, it wrongly grew the conductor in 11 (4 with that crowding), and nothing in 14. With O₂ or O₃ as the only co-reactant, all 12 processes of Co, Cu, Ni and W really gave oxides, but it gave the metal in 7. It was off by a mean 122 K (23% of the absolute temperature; +89 K with its sign) in 11 lowest reported temperatures of growth, most of all on the nitrides, against 79 K for guessing their median. In 11 temperatures of decomposition, many only bounds and none on Cu or Ni, it was off by 264 K (51%; +264 K), or 135 K (26%; +84 K) with graphite, against 66 K. Those figures count as 650 °C the 2 that didn't grow below that, and the 7 that didn't decompose (1 with graphite)."], "members": [{"member": "Rh(100)", "note": "Perhaps lower in rev-vdW-DF2, r²SCAN+rVV10, optB88-vdW and RPBE. As the precursor lands, a ligand already lets go of much of its hold on the metal, so its binding includes that, and its first barriers aren't those of the whole molecule. Whether a search finds such a form is partly chance, and can make similar precursors' binding differ by over 2 eV. The precursor's carbon has no sink in the model's main runs, so any that stays shuts the face, and limits the growth by assumption. A lack of deposition by the precursor alone, or a window's upper end, is therefore no sign that it's stable. In the other limit, if its carbon can also become graphite with no barrier, which may be too easy, the precursor alone first goes on depositing at 275 °C in rev-vdW-DF2. Only bare C atoms and chains become graphite, so any other fragments can jam the face, and delay that by over 100 K. Near or below the simulated amounts of C*, DFT's layers rebuild the face or react, so their saturation is unsure, and a real face may go on reacting.", "rev-vdW-DF2": 323.0, "r²SCAN+rVV10": 323.0, "optB88-vdW": 323.0, "RPBE": 323.0}, {"member": "Rh(111)", "note": "Perhaps lower in rev-vdW-DF2, r²SCAN+rVV10, optB88-vdW and RPBE. As the precursor lands, a ligand already lets go of much of its hold on the metal, so its binding includes that, and its first barriers aren't those of the whole molecule. Whether a search finds such a form is partly chance, and can make similar precursors' binding differ by over 2 eV. The precursor's carbon has no sink in the model's main runs, so any that stays shuts the face, and limits the growth by assumption. A lack of deposition by the precursor alone, or a window's upper end, is therefore no sign that it's stable. In the other limit, if its carbon can also become graphite with no barrier, which may be too easy, the precursor alone first goes on depositing at 450 °C in rev-vdW-DF2. Only bare C atoms and chains become graphite, so any other fragments can jam the face, and delay that by over 100 K.", "rev-vdW-DF2": 323.0, "r²SCAN+rVV10": 323.0, "optB88-vdW": 323.0, "RPBE": 323.0}, {"member": "Rh(211)", "note": "Perhaps lower in rev-vdW-DF2, r²SCAN+rVV10 and optB88-vdW. In the model all sites are alike, and each fragment and top has the best place that was found, so on this face every site can act as the step's edge, and the terraces have no paths of their own. As the precursor lands, a ligand already lets go of much of its hold on the metal, so its binding includes that, and its first barriers aren't those of the whole molecule. Whether a search finds such a form is partly chance, and can make similar precursors' binding differ by over 2 eV. The precursor's carbon has no sink in the model's main runs, so any that stays shuts the face, and limits the growth by assumption. A lack of deposition by the precursor alone, or a window's upper end, is therefore no sign that it's stable. In the other limit, if its carbon can also become graphite with no barrier, which may be too easy, the precursor alone first goes on depositing at 325 °C in rev-vdW-DF2. Only bare C atoms and chains become graphite, so any other fragments can jam the face, and delay that by over 100 K.", "rev-vdW-DF2": 323.0, "r²SCAN+rVV10": 323.0, "optB88-vdW": 323.0, "RPBE": 348.0}], "agreement": {"margin": 25.0, "all methods but RPBE": {"on_each_member's_sign": {"agree": 3, "disagree": 0}, "on_each_pair's_order": {"agree": 0, "disagree": 0, "too_close_to_tell": 3}}, "all methods": {"on_each_member's_sign": {"agree": 3, "disagree": 0}, "on_each_pair's_order": {"agree": 0, "disagree": 0, "too_close_to_tell": 3}}, "r²SCAN+rVV10 against rev-vdW-DF2": {"on_each_member's_sign": {"agree": 3, "disagree": 0}, "on_each_pair's_order": {"agree": 0, "disagree": 0, "too_close_to_tell": 3}, "mean_difference": 0.0, "mean_absolute_difference_as_percent_of_the_mean_size": 0.0, "mean_absolute_difference_in_changes_between_members_as_percent_of_their_mean_size": null}, "optB88-vdW against rev-vdW-DF2": {"on_each_member's_sign": {"agree": 3, "disagree": 0}, "on_each_pair's_order": {"agree": 0, "disagree": 0, "too_close_to_tell": 3}, "mean_difference": 0.0, "mean_absolute_difference_as_percent_of_the_mean_size": 0.0, "mean_absolute_difference_in_changes_between_members_as_percent_of_their_mean_size": null}, "RPBE against rev-vdW-DF2": {"on_each_member's_sign": {"agree": 3, "disagree": 0}, "on_each_pair's_order": {"agree": 0, "disagree": 0, "too_close_to_tell": 3}, "mean_difference": 8.33, "mean_absolute_difference_as_percent_of_the_mean_size": 2.6, "mean_absolute_difference_in_changes_between_members_as_percent_of_their_mean_size": null}}}, {"quantity": "the lowest temperature at which the precursor by itself goes on depositing if its carbon can also become graphite with no barrier, in K", "methods_and_checks": ["Our own mean-field simulations of thermal ALD on one face of the film, every 25 °C from 50 to 650 °C, with rate constants from plane-wave DFT: rev-vdW-DF2's structures and vibrations, and each functional's single points. Doses are 10 Pa of the precursor for 2 s and 100 Pa of each co-reactant for 10 s. optB88-vdW is close kin to rev-vdW-DF2, and RPBE has no dispersion, which can give a molecule a false barrier to landing. The model has only the film's own surface and buries free carbon only where a quantity says so, so it can miss the decomposition that ends a real window. It assumes that by-products never return, so that an uphill cycle can run, that a dose of Si or B limits itself, and that just one layer of a compound film can react in a cycle, and mixes freely. It also assumes that H and a co-reactant's own species don't crowd the precursor's, though in DFT's layers they do. Many windows rest on that, so a note gives rev-vdW-DF2's value with shared crowding where it differs. Each cycle has its own list of steps, whose choice can change a carbon-bearing precursor's growth hundreds of times, and decide whether there is any. A full layer can jam, since a step's products need their whole size in it, which can give a false lack of growth. Growth can be very sensitive to those sizes: making one residue 7% smaller cut one cycle's a hundredfold, and giving fragments that differ only in H their own sizes, in place of one, moved some onsets by over 200 K, in several functionals alike. Growth counts as the film's where it's near its composition, the precursor doesn't go on depositing with its residues, and no one foreign solid stays favoured, with over one atom a nm² of its foreign elements on the face, through all the doses (in unlimited growth, the precursor's) of the last cycle, or of most of the last ones where they swing. One usually is after some dose, so a real film may be impure. Growth doesn't count as self-limited where a longer dose of the precursor, or of a co-reactant with Al or Zn, was found to raise the deposit steeply, to several layers. All four functionals put every checked deposition from a halide, a carbonyl or RuO4 too far uphill, by about half of its enthalpy's mean size, so a lack of growth, or etching, may be false even where they agree. This model missed our pass mark against published processes (70% of each outcome right, and temperatures within 50 K, better than guessing their median and 75% in order). So did an earlier version, whose cases guided its changes. It ran at its own doses, on flat faces, and is fitted to no case, but wasn't built blind to any. Growth counted, self-limited or not, at any temperature that the paper tried, unless one foreign solid stayed favoured. The figures are rev-vdW-DF2's. Its new cases are too few for a pass. Of 6 processes that grew the metal, it grew it in 3, but all of those are just old cases with one more dose. In 6 that grew an oxide or a nitride, it grew no metal, but nothing else either. For 7 precursors, its temperatures of decomposition were a mean 219 K from the published ones (42% of the absolute temperature; +162 K with its sign), or 120 K (23%; +40 K) if their carbon can become graphite, against 85 K for guessing their median. Many of the published ones are only upper bounds, and one is disputed. On the old cases, which are no test of the changes, it grew the metal in 19 of the 24 that did (RPBE in 4, and rev-vdW-DF2 in 2 if every adsorbate crowds every other), and wrongly in 3 of the 11 that didn't. It was off by 78 K (16%; +58 K) in 18 lowest reported temperatures of growth, against 47 K for guessing, and by 267 K (50%; +255 K) in 8 of decomposition, or 126 K (24%; +37 K) with graphite, against 86 K. Temperatures outside 50 to 650 °C count as those ends, and without graphite 9 of the 15 precursors didn't decompose below 650 °C. Most of the processes that grew the metal burn the ligands of Ru, Rh or Ir, and none confirms the model's growth from a chloride, or of a silicide or an aluminide. The model also missed our pass mark on published processes for Co, Cu, Ni, Pt, W and four nitrides, with no silicide or aluminide among them. They were listed beforehand, but the model was then changed after runs on closely related cycles, and a few weren't calculated. In rev-vdW-DF2 it grew the metal in 13 of 15 that did (7 if every adsorbate crowds every other, and 4 in RPBE), though two of those were only a Cu precursor's own decomposition. The count stayed at 13 until more of nitrogen's steps were added, which made it 14, but that came after these results had been seen, so the gain is no test. It grew the metal in just 2 of 12 more that had been set aside as poorer tests. It grew a conducting nitride in 2 of 10 that did, and only from 450 °C. Of 28 that gave an oxide, another nitride or nothing, it wrongly grew the conductor in 11 (4 with that crowding), and nothing in 14. With O₂ or O₃ as the only co-reactant, all 12 processes of Co, Cu, Ni and W really gave oxides, but it gave the metal in 7. It was off by a mean 122 K (23% of the absolute temperature; +89 K with its sign) in 11 lowest reported temperatures of growth, most of all on the nitrides, against 79 K for guessing their median. In 11 temperatures of decomposition, many only bounds and none on Cu or Ni, it was off by 264 K (51%; +264 K), or 135 K (26%; +84 K) with graphite, against 66 K. Those figures count as 650 °C the 2 that didn't grow below that, and the 7 that didn't decompose (1 with graphite)."], "members": [{"member": "Rh(100)", "note": "As the precursor lands, a ligand already lets go of much of its hold on the metal, so its binding includes that, and its first barriers aren't those of the whole molecule. Whether a search finds such a form is partly chance, and can make similar precursors' binding differ by over 2 eV. The precursor's carbon has no sink in the model's main runs, so any that stays shuts the face, and limits the growth by assumption. A lack of deposition by the precursor alone, or a window's upper end, is therefore no sign that it's stable. In the other limit, if its carbon can also become graphite with no barrier, which may be too easy, the precursor alone first goes on depositing at 275 °C in rev-vdW-DF2. Only bare C atoms and chains become graphite, so any other fragments can jam the face, and delay that by over 100 K. Near or below the simulated amounts of C*, DFT's layers rebuild the face or react, so their saturation is unsure, and a real face may go on reacting.", "rev-vdW-DF2": 548.0, "r²SCAN+rVV10": 623.0, "optB88-vdW": 473.0, "RPBE": 473.0}, {"member": "Rh(111)", "note": "As the precursor lands, a ligand already lets go of much of its hold on the metal, so its binding includes that, and its first barriers aren't those of the whole molecule. Whether a search finds such a form is partly chance, and can make similar precursors' binding differ by over 2 eV. The precursor's carbon has no sink in the model's main runs, so any that stays shuts the face, and limits the growth by assumption. A lack of deposition by the precursor alone, or a window's upper end, is therefore no sign that it's stable. In the other limit, if its carbon can also become graphite with no barrier, which may be too easy, the precursor alone first goes on depositing at 450 °C in rev-vdW-DF2. Only bare C atoms and chains become graphite, so any other fragments can jam the face, and delay that by over 100 K.", "rev-vdW-DF2": 723.0, "r²SCAN+rVV10": 773.0, "optB88-vdW": 723.0, "RPBE": 648.0}, {"member": "Rh(211)", "note": "With shared crowding, 473 K. In the model all sites are alike, and each fragment and top has the best place that was found, so on this face every site can act as the step's edge, and the terraces have no paths of their own. As the precursor lands, a ligand already lets go of much of its hold on the metal, so its binding includes that, and its first barriers aren't those of the whole molecule. Whether a search finds such a form is partly chance, and can make similar precursors' binding differ by over 2 eV. The precursor's carbon has no sink in the model's main runs, so any that stays shuts the face, and limits the growth by assumption. A lack of deposition by the precursor alone, or a window's upper end, is therefore no sign that it's stable. In the other limit, if its carbon can also become graphite with no barrier, which may be too easy, the precursor alone first goes on depositing at 325 °C in rev-vdW-DF2. Only bare C atoms and chains become graphite, so any other fragments can jam the face, and delay that by over 100 K.", "rev-vdW-DF2": 598.0, "r²SCAN+rVV10": 648.0, "optB88-vdW": 623.0, "RPBE": 523.0}], "agreement": {"margin": 25.0, "all methods but RPBE": {"on_each_member's_sign": {"agree": 3, "disagree": 0}, "on_each_pair's_order": {"agree": 2, "disagree": 0, "too_close_to_tell": 1}}, "all methods": {"on_each_member's_sign": {"agree": 3, "disagree": 0}, "on_each_pair's_order": {"agree": 2, "disagree": 0, "too_close_to_tell": 1}}, "r²SCAN+rVV10 against rev-vdW-DF2": {"on_each_member's_sign": {"agree": 3, "disagree": 0}, "on_each_pair's_order": {"agree": 2, "disagree": 0, "too_close_to_tell": 1}, "mean_difference": 58.3, "mean_absolute_difference_as_percent_of_the_mean_size": 9.4, "mean_absolute_difference_in_changes_between_members_as_percent_of_their_mean_size": 14.3}, "optB88-vdW against rev-vdW-DF2": {"on_each_member's_sign": {"agree": 3, "disagree": 0}, "on_each_pair's_order": {"agree": 3, "disagree": 0}, "mean_difference": -16.7, "mean_absolute_difference_as_percent_of_the_mean_size": 5.4, "mean_absolute_difference_in_changes_between_members_as_percent_of_their_mean_size": 57.1}, "RPBE against rev-vdW-DF2": {"on_each_member's_sign": {"agree": 3, "disagree": 0}, "on_each_pair's_order": {"agree": 3, "disagree": 0}, "mean_difference": -75.0, "mean_absolute_difference_as_percent_of_the_mean_size": 12.0, "mean_absolute_difference_in_changes_between_members_as_percent_of_their_mean_size": 0.0}}}, {"quantity": "the width of the film's window of self-limited growth up to 400 °C, in K (25 for each temperature in it)", "methods_and_checks": ["Our own mean-field simulations of thermal ALD on one face of the film, every 25 °C from 50 to 650 °C, with rate constants from plane-wave DFT: rev-vdW-DF2's structures and vibrations, and each functional's single points. Doses are 10 Pa of the precursor for 2 s and 100 Pa of each co-reactant for 10 s. optB88-vdW is close kin to rev-vdW-DF2, and RPBE has no dispersion, which can give a molecule a false barrier to landing. The model has only the film's own surface and buries free carbon only where a quantity says so, so it can miss the decomposition that ends a real window. It assumes that by-products never return, so that an uphill cycle can run, that a dose of Si or B limits itself, and that just one layer of a compound film can react in a cycle, and mixes freely. It also assumes that H and a co-reactant's own species don't crowd the precursor's, though in DFT's layers they do. Many windows rest on that, so a note gives rev-vdW-DF2's value with shared crowding where it differs. Each cycle has its own list of steps, whose choice can change a carbon-bearing precursor's growth hundreds of times, and decide whether there is any. A full layer can jam, since a step's products need their whole size in it, which can give a false lack of growth. Growth can be very sensitive to those sizes: making one residue 7% smaller cut one cycle's a hundredfold, and giving fragments that differ only in H their own sizes, in place of one, moved some onsets by over 200 K, in several functionals alike. Growth counts as the film's where it's near its composition, the precursor doesn't go on depositing with its residues, and no one foreign solid stays favoured, with over one atom a nm² of its foreign elements on the face, through all the doses (in unlimited growth, the precursor's) of the last cycle, or of most of the last ones where they swing. One usually is after some dose, so a real film may be impure. Growth doesn't count as self-limited where a longer dose of the precursor, or of a co-reactant with Al or Zn, was found to raise the deposit steeply, to several layers. All four functionals put every checked deposition from a halide, a carbonyl or RuO4 too far uphill, by about half of its enthalpy's mean size, so a lack of growth, or etching, may be false even where they agree. This model missed our pass mark against published processes (70% of each outcome right, and temperatures within 50 K, better than guessing their median and 75% in order). So did an earlier version, whose cases guided its changes. It ran at its own doses, on flat faces, and is fitted to no case, but wasn't built blind to any. Growth counted, self-limited or not, at any temperature that the paper tried, unless one foreign solid stayed favoured. The figures are rev-vdW-DF2's. Its new cases are too few for a pass. Of 6 processes that grew the metal, it grew it in 3, but all of those are just old cases with one more dose. In 6 that grew an oxide or a nitride, it grew no metal, but nothing else either. For 7 precursors, its temperatures of decomposition were a mean 219 K from the published ones (42% of the absolute temperature; +162 K with its sign), or 120 K (23%; +40 K) if their carbon can become graphite, against 85 K for guessing their median. Many of the published ones are only upper bounds, and one is disputed. On the old cases, which are no test of the changes, it grew the metal in 19 of the 24 that did (RPBE in 4, and rev-vdW-DF2 in 2 if every adsorbate crowds every other), and wrongly in 3 of the 11 that didn't. It was off by 78 K (16%; +58 K) in 18 lowest reported temperatures of growth, against 47 K for guessing, and by 267 K (50%; +255 K) in 8 of decomposition, or 126 K (24%; +37 K) with graphite, against 86 K. Temperatures outside 50 to 650 °C count as those ends, and without graphite 9 of the 15 precursors didn't decompose below 650 °C. Most of the processes that grew the metal burn the ligands of Ru, Rh or Ir, and none confirms the model's growth from a chloride, or of a silicide or an aluminide. The model also missed our pass mark on published processes for Co, Cu, Ni, Pt, W and four nitrides, with no silicide or aluminide among them. They were listed beforehand, but the model was then changed after runs on closely related cycles, and a few weren't calculated. In rev-vdW-DF2 it grew the metal in 13 of 15 that did (7 if every adsorbate crowds every other, and 4 in RPBE), though two of those were only a Cu precursor's own decomposition. The count stayed at 13 until more of nitrogen's steps were added, which made it 14, but that came after these results had been seen, so the gain is no test. It grew the metal in just 2 of 12 more that had been set aside as poorer tests. It grew a conducting nitride in 2 of 10 that did, and only from 450 °C. Of 28 that gave an oxide, another nitride or nothing, it wrongly grew the conductor in 11 (4 with that crowding), and nothing in 14. With O₂ or O₃ as the only co-reactant, all 12 processes of Co, Cu, Ni and W really gave oxides, but it gave the metal in 7. It was off by a mean 122 K (23% of the absolute temperature; +89 K with its sign) in 11 lowest reported temperatures of growth, most of all on the nitrides, against 79 K for guessing their median. In 11 temperatures of decomposition, many only bounds and none on Cu or Ni, it was off by 264 K (51%; +264 K), or 135 K (26%; +84 K) with graphite, against 66 K. Those figures count as 650 °C the 2 that didn't grow below that, and the 7 that didn't decompose (1 with graphite)."], "members": [{"member": "Rh(100)", "note": "As the precursor lands, a ligand already lets go of much of its hold on the metal, so its binding includes that, and its first barriers aren't those of the whole molecule. Whether a search finds such a form is partly chance, and can make similar precursors' binding differ by over 2 eV. The precursor's carbon has no sink in the model's main runs, so any that stays shuts the face, and limits the growth by assumption. A lack of deposition by the precursor alone, or a window's upper end, is therefore no sign that it's stable. In the other limit, if its carbon can also become graphite with no barrier, which may be too easy, the precursor alone first goes on depositing at 275 °C in rev-vdW-DF2. Only bare C atoms and chains become graphite, so any other fragments can jam the face, and delay that by over 100 K. Near or below the simulated amounts of C*, DFT's layers rebuild the face or react, so their saturation is unsure, and a real face may go on reacting.", "rev-vdW-DF2": 0.0, "r²SCAN+rVV10": 0.0, "optB88-vdW": 0.0, "RPBE": 0.0}, {"member": "Rh(111)", "note": "As the precursor lands, a ligand already lets go of much of its hold on the metal, so its binding includes that, and its first barriers aren't those of the whole molecule. Whether a search finds such a form is partly chance, and can make similar precursors' binding differ by over 2 eV. The precursor's carbon has no sink in the model's main runs, so any that stays shuts the face, and limits the growth by assumption. A lack of deposition by the precursor alone, or a window's upper end, is therefore no sign that it's stable. In the other limit, if its carbon can also become graphite with no barrier, which may be too easy, the precursor alone first goes on depositing at 450 °C in rev-vdW-DF2. Only bare C atoms and chains become graphite, so any other fragments can jam the face, and delay that by over 100 K.", "rev-vdW-DF2": 0.0, "r²SCAN+rVV10": 0.0, "optB88-vdW": 0.0, "RPBE": 0.0}, {"member": "Rh(211)", "note": "In the model all sites are alike, and each fragment and top has the best place that was found, so on this face every site can act as the step's edge, and the terraces have no paths of their own. As the precursor lands, a ligand already lets go of much of its hold on the metal, so its binding includes that, and its first barriers aren't those of the whole molecule. Whether a search finds such a form is partly chance, and can make similar precursors' binding differ by over 2 eV. The precursor's carbon has no sink in the model's main runs, so any that stays shuts the face, and limits the growth by assumption. A lack of deposition by the precursor alone, or a window's upper end, is therefore no sign that it's stable. In the other limit, if its carbon can also become graphite with no barrier, which may be too easy, the precursor alone first goes on depositing at 325 °C in rev-vdW-DF2. Only bare C atoms and chains become graphite, so any other fragments can jam the face, and delay that by over 100 K.", "rev-vdW-DF2": 0.0, "r²SCAN+rVV10": 0.0, "optB88-vdW": 0.0, "RPBE": 0.0}], "agreement": {"margin": 25.0, "all methods but RPBE": {"on_each_member's_sign": {"agree": 0, "disagree": 0, "too_close_to_tell": 3}, "on_each_pair's_order": {"agree": 0, "disagree": 0, "too_close_to_tell": 3}}, "all methods": {"on_each_member's_sign": {"agree": 0, "disagree": 0, "too_close_to_tell": 3}, "on_each_pair's_order": {"agree": 0, "disagree": 0, "too_close_to_tell": 3}}, "r²SCAN+rVV10 against rev-vdW-DF2": {"on_each_member's_sign": {"agree": 0, "disagree": 0, "too_close_to_tell": 3}, "on_each_pair's_order": {"agree": 0, "disagree": 0, "too_close_to_tell": 3}, "mean_difference": 0.0, "mean_absolute_difference_as_percent_of_the_mean_size": null, "mean_absolute_difference_in_changes_between_members_as_percent_of_their_mean_size": null}, "optB88-vdW against rev-vdW-DF2": {"on_each_member's_sign": {"agree": 0, "disagree": 0, "too_close_to_tell": 3}, "on_each_pair's_order": {"agree": 0, "disagree": 0, "too_close_to_tell": 3}, "mean_difference": 0.0, "mean_absolute_difference_as_percent_of_the_mean_size": null, "mean_absolute_difference_in_changes_between_members_as_percent_of_their_mean_size": null}, "RPBE against rev-vdW-DF2": {"on_each_member's_sign": {"agree": 0, "disagree": 0, "too_close_to_tell": 3}, "on_each_pair's_order": {"agree": 0, "disagree": 0, "too_close_to_tell": 3}, "mean_difference": 0.0, "mean_absolute_difference_as_percent_of_the_mean_size": null, "mean_absolute_difference_in_changes_between_members_as_percent_of_their_mean_size": null}}}]}